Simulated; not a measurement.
{"material": "Pnnm RuAs₂(010) on I-42d ZnGeP₂(101)", "family": "junctions of semiconductors and insulators", "design": {"substrate": "ZnGeP2", "film": "RuAs2", "fit": 1}, "method": "One abrupt interface between two stoichiometric slabs in vacuum, at 0 K, with the film strained to the substrate. Indices are on the axes of each space group's standard setting. Each crystal was relaxed beforehand in r²SCAN+rVV10 in VASP. The learned potential PET-MAD ranked its faces and endings, and with D3 chose the arrangement, and but for magnetic metals and some other magnets set the film's thinning and inner displacements and each slab's far face, which DFT holds as they are. r²SCAN+rVV10 in our DFT code (PAW, 480 eV, dipole correction) relaxed up to 6 Å on each side of the interface, and the same atoms of each slab alone, for up to three pairs of endings. The values are those of the pair with the highest work of separation less the cost of its two cuts, which is the potential's less what the bare slabs gain in DFT. Band edges are those of the unstrained bulk crystals in HSE06, plus any spin–orbit shift from r²SCAN in VASP, lined up by the atoms' potentials in each slab's middle, and followed to the interface along any field there.", "check_against_measurements": {"summary": "The valence offsets were compared with published measurements on 103 pairs, whatever face was measured, and the conduction offsets on 40, many of them derived from measured gaps. They were 0.91 and 0.93 eV off (root mean square). Half of the valence offsets were within 0.38 eV, but 19 missed by over 1 eV, and the worst by 3.9 eV. Sorted afterwards, those with a face that is said to be made neutral by a partly filled plane, or with a warning of a field, did no better than predicting no change, and those with a gap of over 6 eV were about 1.2 eV off. The work and the dipole are unchecked. About a fifth of the library was added after this comparison: most of its magnets, ordered alloys and semimetals, every crystal of over 24 atoms, and those with Pr, Nd or a noble gas.", "properties": {"valence offset": {"bar": "missed, with a mean error in a change of 0.92 eV, against a bar of 0.35 and 1.76 for predicting no change", "least_change_taken_as_resolved": "0.95 eV"}, "conduction offset": {"bar": "missed, with a mean error in a change of 0.70 eV, against a bar of 0.35 and 1.42 for predicting no change", "least_change_taken_as_resolved": "0.95 eV"}}}, "known_limit": "Our DFT code often warns that a k-mesh, which is shifted off Γ, lacks the crystal's symmetry. For 107 bulk crystals with that warning, the HSE06 gaps were within 0.1 eV of VASP's. Its effect on the slabs is untested.", "warnings": ["Nothing tests how far the two crystals would react in time, or whether this interface could be grown. Other faces, endings or oxygen contents can give very different values."], "caution": "Some of these results are doubtful; see the notes after them.", "substrate": {"formula": "ZnGeP2", "space_group": "I-42d", "lattice_lengths_A": [5.432, 5.432, 10.681], "face": "(101)", "cells_in_the_ending": 2, "outer_planes_before_relaxing": "Zn, P at 0.6 Å, Zn at 1.2 Å, P₂ at 1.8 Å", "on_the_relaxed_bare_face": "each element's outermost atom lies at a depth of 0.0 Å for P, 0.4 Å for Zn and 2.0 Å for Ge", "hse06_gap_eV": 1.87, "r2scan_rvv10_gap_without_spin_orbit_coupling_eV": 1.39, "spin_orbit_coupling_included": true, "bare_ionisation_energy_eV": 5.47, "bare_electron_affinity_eV": 3.61}, "film": {"formula": "RuAs2", "space_group": "Pnnm", "lattice_lengths_A": [5.427, 6.193, 2.992], "face": "(010)", "cells_in_the_ending": 1, "outer_planes_before_relaxing": "As, Ru at 0.8 Å, As at 1.7 Å", "on_the_relaxed_bare_face": "each element's outermost atom lies at a depth of 0.0 Å for As and 1.0 Å for Ru", "note": "The lattice lengths are the unstrained crystal's, and the bare levels the strained film's.", "hse06_gap_eV": 1.0, "r2scan_rvv10_gap_without_spin_orbit_coupling_eV": 0.62, "spin_orbit_coupling_included": true, "bare_ionisation_energy_eV": 5.89, "bare_electron_affinity_eV": 4.89}, "fit": "4 cells of RuAs₂(010) on 2 of ZnGeP₂(101), with [100] along [010], in 65.1 Å² and 176 atoms; the film is strained by +0.1% and +0.1% in the plane and +0.1% along its normal", "values": {"valence_offset_eV": -0.23, "conduction_offset_eV": -1.1, "work_of_separation_J_per_m2": 1.12, "shortest_distance_across_A": 2.39, "interface_dipole_eV": 0.18, "alignment": "staggered (type II), with the lower conduction edge in RuAs₂ and the higher valence edge in ZnGeP₂"}, "standard_errors": {}, "definitions": {"valence_offset_eV": "The film's valence edge less the substrate's.", "conduction_offset_eV": "The film's conduction edge less the substrate's.", "work_of_separation_J_per_m2": "The energy to part the interface into two relaxed slabs, with the film still strained.", "shortest_distance_across_A": "The shortest distance between an atom of the substrate and one of the film.", "interface_dipole_eV": "How far joining raises the film's levels against the substrate's, from where a common vacuum level puts them."}, "search": ["the learned potential PET-MAD, with D3's dispersion, relaxed 32 placings of 2 pairs of endings, and has a work of separation of 1.22 J/m² for this one", "ZnGeP₂(101) is made neutral by a partly filled outer plane, and ends, before relaxing and in 2 cells of its face, in Zn, P at 0.6 Å, Zn at 1.2 Å, P₂ at 1.8 Å", "RuAs₂ ends, before relaxing and in one cell of its face, in As, Ru at 0.8 Å, As at 1.7 Å"], "other_endings": ["in the same DFT with ZnGeP₂ ending in P, Zn₂ at 0.6 Å, P₂ at 1.2 Å, Ge₂ at 1.8 Å, which ranks 0.04 J/m² behind: valence offset −0.10 eV, conduction offset −0.97 eV, dipole +0.57 eV and work of separation 1.17 J/m², with a bare ionisation energy of 5.22 eV for ZnGeP₂ and As–P nearest across (its joined cell's furthest atom, of Zn, moved 0.57 Å)"], "bonding": "shortest distance across 2.39 Å (Ru–P, the film's atom first); contacts within 1.17 times their covalent radii and 0.7 Å of both atoms' shortest: Ru–P 4.6 per nm² at 2.39–2.53 Å, As–Zn 3.1 per nm² at 2.43–2.72 Å, As–P 1.5 per nm² at 2.45 Å, Ru–Zn 1.5 per nm² at 2.54 Å, As–Ge 1.5 per nm² at 2.64 Å", "structure": {"cell_A": [[5.432, 0.0, 0.0], [0.0, 11.983, 0.0], [0.0, 0.0, 61.44]], "symbols": "Zn P Zn P P Ge Ge P P Ge Ge P P Zn Zn P P Zn Zn P P Ge Ge P P Ge Ge P P Zn Zn P P Zn Zn P P Ge Ge P P Ge Ge P P Zn Zn P P Zn Zn P P Ge Ge P P Ge Ge P P Zn Zn P P Zn Zn P P Ge Ge P P Ge Ge P P Zn P Zn As Ru As As Ru As As Ru As As Ru As As Ru As As Ru As As Ru As As Ru As As Ru As As Ru As As Ru As As Ru As As Ru As As Ru As As Ru As As Ru As As Ru As As Ru As As Ru As As Ru As As Ru As As Ru As As Ru As As Ru As As Ru As As Ru As As Ru As As Ru As As Ru As As Ru As As Ru As As Ru As", "substrate_atoms": 80, "positions_from_the_learned_potential_A": [[2.64, 6.19, 6.96], [1.01, 7.6, 6.51], [2.31, 9.18, 7.67], [1.2, 11.24, 7.84], [4.22, 4.93, 7.92], [2.42, 0.82, 8.96], [0.01, 6.86, 8.48], [4.07, 8.68, 9.12], [1.33, 2.78, 8.92], [5.39, 10.49, 9.69], [2.74, 4.49, 9.71], [4.11, 0.34, 10.39], [1.36, 6.29, 10.32], [0.04, 2.2, 10.88], [2.69, 8.11, 10.94], [1.31, 9.93, 11.53], [4.06, 3.95, 11.55], [2.69, 11.72, 12.18], [0.0, 5.75, 12.14], [1.36, 1.57, 12.77], [4.07, 7.56, 12.77], [2.72, 3.36, 13.36], [0.0, 9.36, 13.36], [4.1, 11.16, 13.96], [1.38, 5.17, 13.96], [0.0, 0.98, 14.57], [2.72, 6.98, 14.57], [4.07, 2.78, 15.15], [1.36, 8.77, 15.15], [0.0, 4.6, 15.78], [2.72, 10.59, 15.78], [1.34, 0.41, 16.38], [4.05, 6.4, 16.38], [2.72, 2.22, 16.99], [0.0, 8.21, 16.99], [1.36, 4.03, 17.61], [4.07, 10.02, 17.61], [2.72, 5.83, 18.2], [0.0, 11.82, 18.2], [4.1, 1.64, 18.8], [1.38, 7.63, 18.8], [0.0, 3.45, 19.41], [2.72, 9.44, 19.41], [4.07, 5.24, 19.99], [1.36, 11.23, 19.99], [0.0, 7.06, 20.62], [2.72, 1.07, 20.62], [1.34, 2.87, 21.23], [4.05, 8.86, 21.23], [2.72, 4.68, 21.83], [0.0, 10.67, 21.83], [1.36, 6.49, 22.46], [4.07, 0.5, 22.46], [2.72, 8.29, 23.04], [0.0, 2.3, 23.04], [4.1, 4.1, 23.65], [1.38, 10.1, 23.65], [0.0, 5.91, 24.25], [2.72, 11.9, 24.25], [4.07, 7.7, 24.84], [1.36, 1.71, 24.84], [0.02, 9.5, 25.48], [2.67, 3.56, 25.42], [1.36, 5.41, 26.04], [4.03, 11.25, 26.1], [2.81, 7.15, 26.82], [5.35, 1.12, 26.55], [1.36, 8.92, 27.36], [4.08, 2.99, 27.18], [2.76, 10.65, 28.0], [5.33, 4.91, 27.77], [4.06, 6.54, 28.83], [1.36, 0.52, 28.26], [0.13, 8.31, 29.24], [2.6, 2.37, 28.85], [4.1, 10.02, 29.94], [1.49, 4.38, 29.39], [5.4, 11.94, 29.98], [3.94, 1.75, 30.6], [5.13, 3.72, 30.64], [4.33, 9.52, 54.93], [0.63, 11.01, 53.99], [2.46, 9.51, 53.28], [5.2, 11.01, 51.81], [3.41, 9.51, 51.0], [1.65, 11.01, 50.17], [4.35, 9.52, 48.74], [0.71, 11.01, 47.91], [2.49, 9.51, 47.08], [5.21, 11.01, 45.64], [3.42, 9.51, 44.81], [1.64, 11.02, 43.98], [4.35, 9.52, 42.54], [0.71, 11.01, 41.71], [2.49, 9.51, 40.88], [5.21, 11.01, 39.44], [3.42, 9.51, 38.61], [1.64, 11.02, 37.78], [4.34, 9.5, 36.33], [0.69, 10.99, 35.55], [2.49, 9.53, 34.65], [5.15, 10.98, 33.33], [3.31, 9.6, 32.27], [1.52, 11.12, 31.72], [4.33, 0.53, 54.93], [0.63, 2.02, 53.99], [2.46, 0.53, 53.28], [5.2, 2.02, 51.81], [3.41, 0.53, 51.0], [1.65, 2.03, 50.17], [4.35, 0.53, 48.74], [0.71, 2.02, 47.91], [2.49, 0.52, 47.08], [5.21, 2.02, 45.64], [3.42, 0.52, 44.81], [1.64, 2.03, 43.98], [4.35, 0.53, 42.54], [0.71, 2.02, 41.71], [2.49, 0.52, 40.88], [5.21, 2.02, 39.44], [3.42, 0.52, 38.61], [1.64, 2.03, 37.78], [4.37, 0.51, 36.41], [0.71, 2.01, 35.6], [2.5, 0.49, 34.8], [5.17, 1.94, 33.46], [3.37, 0.52, 32.56], [1.5, 1.92, 31.84], [4.33, 3.52, 54.93], [0.63, 5.02, 53.99], [2.46, 3.52, 53.28], [5.2, 5.02, 51.81], [3.41, 3.52, 51.0], [1.65, 5.02, 50.17], [4.35, 3.52, 48.74], [0.71, 5.02, 47.91], [2.49, 3.52, 47.08], [5.21, 5.02, 45.64], [3.42, 3.52, 44.81], [1.64, 5.03, 43.98], [4.35, 3.52, 42.54], [0.71, 5.02, 41.71], [2.49, 3.52, 40.88], [5.21, 5.02, 39.44], [3.42, 3.52, 38.61], [1.64, 5.03, 37.78], [4.38, 3.55, 36.37], [0.71, 5.03, 35.47], [2.51, 3.51, 34.75], [5.06, 5.07, 33.23], [3.44, 3.29, 32.49], [1.82, 4.98, 31.83], [4.33, 6.52, 54.93], [0.63, 8.01, 53.99], [2.46, 6.52, 53.28], [5.2, 8.02, 51.81], [3.41, 6.52, 51.0], [1.65, 8.02, 50.17], [4.35, 6.52, 48.74], [0.71, 8.01, 47.91], [2.49, 6.51, 47.08], [5.21, 8.01, 45.64], [3.42, 6.52, 44.81], [1.64, 8.02, 43.98], [4.35, 6.52, 42.54], [0.71, 8.01, 41.71], [2.49, 6.51, 40.88], [5.21, 8.01, 39.44], [3.42, 6.52, 38.61], [1.64, 8.02, 37.78], [4.36, 6.54, 36.31], [0.7, 8.03, 35.47], [2.5, 6.58, 34.61], [5.16, 8.1, 33.16], [3.36, 6.7, 32.35], [1.55, 8.08, 31.49]], "relaxed_positions_A": [[2.64, 6.19, 6.96], [1.01, 7.6, 6.51], [2.31, 9.18, 7.67], [1.2, 11.24, 7.84], [4.22, 4.93, 7.92], [2.42, 0.82, 8.96], [0.01, 6.86, 8.48], [4.07, 8.68, 9.12], [1.33, 2.78, 8.92], [5.39, 10.49, 9.69], [2.74, 4.49, 9.71], [4.11, 0.34, 10.39], [1.36, 6.29, 10.32], [0.04, 2.2, 10.88], [2.69, 8.11, 10.94], [1.31, 9.93, 11.53], [4.06, 3.95, 11.55], [2.69, 11.72, 12.18], [0.0, 5.75, 12.14], [1.36, 1.57, 12.77], [4.07, 7.56, 12.77], [2.72, 3.36, 13.36], [0.0, 9.36, 13.36], [4.1, 11.16, 13.96], [1.38, 5.17, 13.96], [0.0, 0.98, 14.57], [2.72, 6.98, 14.57], [4.07, 2.78, 15.15], [1.36, 8.77, 15.15], [0.0, 4.6, 15.78], [2.72, 10.59, 15.78], [1.34, 0.41, 16.38], [4.05, 6.4, 16.38], [2.72, 2.22, 16.99], [0.0, 8.21, 16.99], [1.36, 4.03, 17.61], [4.07, 10.02, 17.61], [2.72, 5.83, 18.2], [0.0, 11.82, 18.2], [4.1, 1.64, 18.8], [1.38, 7.63, 18.8], [0.0, 3.45, 19.41], [2.72, 9.44, 19.41], [4.07, 5.24, 19.99], [1.36, 11.23, 19.99], [0.0, 7.06, 20.62], [2.72, 1.07, 20.62], [1.34, 2.87, 21.23], [4.05, 8.86, 21.23], [2.72, 4.68, 21.83], [0.0, 10.67, 21.83], [1.36, 6.49, 22.46], [4.07, 0.5, 22.46], [2.72, 8.29, 23.04], [0.0, 2.3, 23.04], [4.1, 4.1, 23.65], [1.38, 10.1, 23.65], [0.0, 5.91, 24.25], [2.72, 11.9, 24.25], [4.07, 7.7, 24.84], [1.36, 1.71, 24.84], [0.04, 9.49, 25.47], [2.68, 3.57, 25.44], [1.34, 5.41, 26.07], [4.05, 11.25, 26.08], [2.81, 7.15, 26.82], [5.33, 1.14, 26.53], [1.36, 8.92, 27.36], [4.09, 3.01, 27.22], [2.76, 10.65, 27.98], [5.33, 4.92, 27.82], [4.05, 6.55, 28.85], [1.38, 0.53, 28.2], [0.1, 8.32, 29.23], [2.62, 2.34, 28.9], [4.08, 10.03, 29.92], [1.49, 4.35, 29.45], [5.47, 11.89, 29.91], [3.96, 1.62, 30.6], [5.12, 3.61, 30.66], [4.3, 9.51, 54.92], [0.61, 11.01, 53.98], [2.43, 9.51, 53.27], [5.18, 11.01, 51.8], [3.39, 9.51, 50.99], [1.62, 11.01, 50.16], [4.32, 9.51, 48.73], [0.68, 11.0, 47.91], [2.47, 9.51, 47.08], [5.19, 11.0, 45.64], [3.4, 9.51, 44.81], [1.61, 11.02, 43.98], [4.32, 9.51, 42.54], [0.68, 11.0, 41.71], [2.47, 9.51, 40.88], [5.19, 11.0, 39.44], [3.4, 9.51, 38.61], [1.61, 11.02, 37.78], [4.31, 9.49, 36.32], [0.65, 10.97, 35.56], [2.45, 9.53, 34.63], [5.11, 10.99, 33.31], [3.28, 9.63, 32.28], [1.49, 11.13, 31.7], [4.3, 0.53, 54.92], [0.61, 2.02, 53.98], [2.43, 0.52, 53.27], [5.18, 2.02, 51.8], [3.39, 0.52, 50.99], [1.62, 2.02, 50.16], [4.32, 0.53, 48.73], [0.68, 2.02, 47.91], [2.47, 0.52, 47.08], [5.19, 2.02, 45.64], [3.4, 0.52, 44.81], [1.61, 2.03, 43.98], [4.32, 0.53, 42.54], [0.68, 2.02, 41.71], [2.47, 0.52, 40.88], [5.19, 2.02, 39.44], [3.4, 0.52, 38.61], [1.61, 2.03, 37.78], [4.34, 0.51, 36.4], [0.69, 2.01, 35.6], [2.47, 0.48, 34.81], [5.16, 1.92, 33.46], [3.31, 0.49, 32.61], [1.47, 1.92, 31.81], [4.3, 3.52, 54.92], [0.61, 5.01, 53.98], [2.43, 3.52, 53.27], [5.18, 5.02, 51.8], [3.39, 3.52, 50.99], [1.62, 5.02, 50.16], [4.32, 3.52, 48.73], [0.68, 5.01, 47.91], [2.47, 3.52, 47.08], [5.19, 5.01, 45.64], [3.4, 3.52, 44.81], [1.61, 5.03, 43.98], [4.32, 3.52, 42.54], [0.68, 5.01, 41.71], [2.47, 3.52, 40.88], [5.19, 5.01, 39.44], [3.4, 3.52, 38.61], [1.61, 5.03, 37.78], [4.35, 3.54, 36.35], [0.69, 5.04, 35.44], [2.48, 3.49, 34.71], [5.04, 5.05, 33.1], [3.4, 3.19, 32.49], [1.91, 4.98, 31.79], [4.3, 6.52, 54.92], [0.61, 8.01, 53.98], [2.43, 6.52, 53.27], [5.18, 8.01, 51.8], [3.39, 6.52, 50.99], [1.62, 8.01, 50.16], [4.32, 6.52, 48.73], [0.68, 8.01, 47.91], [2.47, 6.51, 47.08], [5.19, 8.01, 45.64], [3.4, 6.51, 44.81], [1.61, 8.02, 43.98], [4.32, 6.52, 42.54], [0.68, 8.01, 41.71], [2.47, 6.51, 40.88], [5.19, 8.01, 39.44], [3.4, 6.51, 38.61], [1.61, 8.02, 37.78], [4.34, 6.53, 36.28], [0.69, 8.04, 35.46], [2.47, 6.58, 34.58], [5.15, 8.13, 33.15], [3.34, 6.83, 32.34], [1.5, 8.12, 31.46]], "largest_force_eV_per_A": 0.038}, "notes_on_the_results": {"warnings": ["ZnGeP₂'s bare levels, and so the dipole, are those of its partly filled plane, and may be far from a real surface's. So may the line-up, where the crystals hardly bond."]}, "run_times": ["structure search with the learned potential PET-MAD and D3 (176 atoms): 284 s on 16 vCPUs (Intel Xeon).", "r²SCAN+rVV10 potentials and edges of a bulk crystal in our DFT code, 2 runs (6 to 8 atoms): 5 to 9 s each on 16 vCPUs (AMD EPYC).", "HSE06 band edges of a bulk crystal in our DFT code, 2 runs (6 to 8 atoms): 8 to 21 s each on 16 vCPUs (AMD EPYC).", "r²SCAN+rVV10 relaxation of a slab in our DFT code, 5 runs (80 to 176 atoms): 64 to 1,384 s each on 16 vCPUs (AMD EPYC, Intel Xeon).", "r²SCAN+rVV10 single point of a slab in our DFT code, 5 runs (80 to 176 atoms): 32 to 411 s each on 16 vCPUs (AMD EPYC, Intel Xeon)."]}